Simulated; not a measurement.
{"property": "migration barrier, by several methods", "host": "GaAs", "host_structure": "zinc-blende", "defect": "interstitial Zn", "charge": 0, "unpaired_electrons": 0, "definition": "The highest point of the lowest path that was found on which the guest can travel without end in at least one direction, counted from the defect's lowest form (a form is a relaxed local minimum), at a fixed charge and spin. As for diffusion in equilibrium, the path needn't pass through that form, though a guest that starts there has to get out of it first. The guest may take a host atom's site while that atom stays beside it (within 3.3 Å for the lowest form, unless the path has a lower one, and about 4.7 Å on the way, or 0.3 Å more in the larger cell). It leaves out the energy to form the defect, and any trapping at others. That path is r²SCAN's, for travel in all three dimensions. A rough first look in r²SCAN tried the charges +2 and 0. This one was taken as the lowest of those over part of the gap. It needn't be the stable one at a given Fermi level.", "in_every_method": "The structures are r²SCAN's, in fixed supercells on the host's r²SCAN lattice, and the other methods' values are at those. A method shares the doubts of those that it builds on. There is no zero-point, thermal or spin–orbit term, and the two functionals have no added dispersion term. The values are for supercells with no spin polarisation, and a state with opposite moments on two parts of the defect can be lower.", "check_against_measurements": "The measured barriers were of guests and vacancies, mostly in silicon, all under 2.1 eV, and none of a halogen. RPA+ and CCSD(T) came no nearer than r²SCAN. The search can miss a lower form or path, which no later method would mend, and a measured barrier can include trapping or be along a harder direction.", "methods": [{"method": "r²SCAN", "program": "dft", "how": "Plane-wave PAW DFT, on the host's r²SCAN lattice, with the supercell fixed and all atoms free. Forms were relaxed from many starts and joined by climbing-image elastic bands, in r²SCAN at 420 eV, in 64 sites with 2×2×2 k-points. The search then went on from its low forms and hops in 216 sites with one mean-value k-point. In all it took 94 relaxations and 54 bands in r²SCAN. r²SCAN's barrier is from single points on the deciding structures, at 520 eV with 2×2×2 k-points. Those runs were made earlier, and aren't among the times below.", "known_error": "It missed 20 measured barriers in covalent semiconductors by 0.11 eV on average (at worst 0.75 too low).", "barrier_eV": 1.27}, {"method": "HSE06", "program": "dft", "how": "r²SCAN's value, plus the change from r²SCAN to HSE06 in self-consistent single points, in 64 sites at 520 eV with 2×2×2 k-points.", "known_error": "It missed 20 measured barriers in covalent semiconductors by 0.14 eV on average (at worst 0.76 too low).", "barrier_eV": 1.34}, {"method": "RPA+ on r²SCAN's orbitals", "program": "dft", "how": "r²SCAN's value, plus the change from r²SCAN to exact exchange with random-phase correlation and a local short-range correction, evaluated once on r²SCAN's orbitals. That is for the whole cell of 64 sites at 500 eV, without the cores' correlation, at the one k-point (½, ½, 0).", "known_error": "It missed 19 measured barriers in covalent semiconductors by 0.11 eV on average (at worst 0.78 too low). Another k-point moved its change by up to 0.24 eV in a test with a small gap, and by 0.03 or less in four others.", "barrier_eV": 1.24, "each_run_with_its_scf": ["34.3 minutes on 32 vCPUs, with 25 GiB", "33.7 minutes on 32 vCPUs, with 25 GiB"]}, {"method": "RPA+ on HSE06's orbitals", "program": "dft", "how": "HSE06's value, plus the change from HSE06 to exact exchange with random-phase correlation and a local short-range correction, evaluated once on HSE06's orbitals. That is for the whole cell of 64 sites at 500 eV, without the cores' correlation, at the one k-point (½, ½, 0).", "known_error": "It missed 20 measured barriers in covalent semiconductors by 0.11 eV on average (at worst 0.77 too low). Other k-points moved its change by up to 0.05 eV in five hops in Si and Ge.", "doubts": ["Some of these results are doubtful; see the notes after them."], "barrier_eV": 1.27, "each_run_with_its_scf": ["40.8 minutes on 32 vCPUs, with 32 GiB", "44.5 minutes on 32 vCPUs, with 32 GiB"], "notes_on_the_results": {"doubts": ["The program warned of gap_may_close, as given below."]}}, {"method": "CCSD(T) embedded in RPA+", "program": "dft", "how": "The value in RPA+ on HSE06's orbitals, plus the change when coupled cluster with singles, doubles and perturbative triples replaces it for a region around the defect, in the same cell and at the same k-point. It keeps about 8 to 11 virtual natural orbitals for each occupied one, with an MP2 correction for more. The rest of the crystal stays in RPA+.", "known_error": "It missed 20 measured barriers in covalent semiconductors by 0.11 eV on average (at worst 0.73 too low). A larger region or more virtual orbitals moved it by up to 0.03 eV in five simple closed-shell hops.", "why_null": "It wasn't run, since a region of whole shells, with all the nearest neighbours of the atoms that change, would have over about 48 occupied orbitals, the limit that was set for these machines' memory.", "barrier_eV": null}], "warnings_in_those_runs": {"gap_may_close": "In an SCF for embedding: The band gap may be spurious or overestimated because this calculation uses exact exchange with too few k-points."}, "structures": {"about": "r²SCAN's places in the smaller cell, in Å, of the atoms near the change, at the minimum and then at the saddle, where like atoms are paired by nearness. The saddle needn't lie beside the minimum, so the arrows needn't show a single hop, and an atom's periodic image may be nearer to the guest than the place that is shown.", "unit_cell_ang": [[5.667, 0.0, 0.0], [0.0, 5.667, 0.0], [0.0, 0.0, 5.667]], "supercell_ang": [[0.0, -11.334, 0.0], [-11.334, 0.0, 0.0], [0.0, 0.0, -11.334]], "atoms": ["Zn 0.00 0.00 0.00 → -1.11 -0.95 0.95", "Ga -1.43 1.45 -1.44 → -0.66 0.85 -0.84", "As 1.36 -1.34 1.35 → 1.32 -1.22 1.23", "As 1.31 1.57 -1.57 → 1.42 1.68 -1.68", "As -1.56 1.57 1.31 → -1.68 1.65 1.32", "As -1.56 -1.30 -1.57 → -1.68 -1.32 -1.64", "Ga -3.05 0.10 -3.05 → -3.04 0.16 -3.05", "Ga -3.05 3.06 -0.09 → -3.04 3.05 -0.15", "Ga -0.07 3.06 -3.06 → -0.10 3.05 -3.05", "Ga -0.13 -2.70 2.70 → -0.03 -2.70 2.71", "Ga -3.00 0.16 2.69 → -3.04 0.15 2.73", "Ga -2.99 -2.68 -0.15 → -3.04 -2.73 -0.15", "As -1.57 4.46 -1.58 → -1.55 4.40 -1.58", "As -1.57 1.58 -4.45 → -1.55 1.59 -4.39", "As -4.45 1.58 -1.58 → -4.40 1.58 -1.58", "As -1.56 -4.08 1.27 → -1.54 -4.08 1.28", "As -1.56 -1.26 4.08 → -1.54 -1.27 4.08"]}, "run_times": ["r²SCAN single point, in the DFT code, 2 runs (65 atoms): 34 to 37 s each on 16 vCPUs (AMD EPYC).", "HSE06 single point, in the DFT code, 2 runs (65 atoms): 190 to 233 s each on 16 vCPUs (AMD EPYC).", "RPA+ single point on r²SCAN's orbitals, in the DFT code, 2 runs (65 atoms): 2,022 to 2,059 s each on 32 vCPUs (AMD EPYC).", "RPA+ single point on HSE06's orbitals, in the DFT code, 2 runs (65 atoms): 2,448 to 2,670 s each on 32 vCPUs (AMD EPYC)."]}